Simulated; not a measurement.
{"formula": "AgRhF4", "space_group": "P2_1/c", "property": "effective masses", "method": {"name": "r²SCAN without spin–orbit coupling or phonons, as the bare bands' conductivity masses, averaged over each edge's carriers at 300 K", "program": "The DFT code and BoltzTraP2 26.3.1"}, "notes": ["A carrier's mass is the harmonic mean over directions.", "The distance to the next band is the least at one k-point, among the states within 0.1 eV of the edge.", "Coordinates of k are in the reciprocal axes of the conventional cell.", "The remaining notes are on the crystal's structure and ground state.", "r²SCAN puts Cu's and Ag's filled d levels too high, so such a compound's gap is typically 1 to 2 eV too narrow, and can close."], "caution": "Some of these results are doubtful; see the notes after them.", "structure": {"cell": {"a": 6.086, "b": 4.974, "c": 5.222, "beta": 95.63}, "sites": [["Ag", "2a", 0, 0, 0], ["Rh", "2d", 0.5, 0, 0.5], ["F", "4e", 0.1963, 0.1244, 0.4009], ["F", "4e", 0.3928, 0.6674, 0.3118]], "relaxed_in": "r²SCAN", "starting_structure": "a guess, made by putting other elements into another crystal's structure, and relaxing or resizing it with learned potentials"}, "values": {"electron_mass_mₑ": 3.9, "electron_masses_by_direction_mₑ": {"at 8° from c": 2.9, "along b": 2.9, "at 8° from the normal to the bc plane": 14}, "electron_density_of_states_mass_mₑ": 4.4, "effective_density_of_conduction_states_at_300_K_per_cm3": 2.3e+20, "conduction_bottom_at": "zone-boundary point k = (0.5, 0, 0)", "distance_to_the_next_conduction_band_eV": 0.69, "hole_mass_mₑ": 2.4, "hole_masses_by_direction_mₑ": {"at 9° from [101]": 1.3, "along b": 3.6, "at 18° from [10−1]": 5.2}, "hole_density_of_states_mass_mₑ": 2.8, "effective_density_of_valence_states_at_300_K_per_cm3": 1.2e+20, "valence_top_at": "Γ", "distance_to_the_next_valence_band_eV": 0.44}, "ground_state": {"method": "r²SCAN", "program": "dft", "energy_above_hull_meV_per_atom": 4, "magnetic_order": "none"}, "notes_on_the_results": {"notes": ["The gap of these bands, 0.84 eV, is well under HSE06's with spin–orbit coupling, 2.27, but HSE06 can overstate the gaps of such compounds, so either may be the nearer."], "on_the_method": {"known_error": "We have no test on bands as narrow as its electrons', whose masses depend strongly on the functional, and whose real carriers often hop as small polarons."}}, "run_times": {"this_property": ["r²SCAN single point with band energies, 5 runs (12 atoms, 150 k-points): from 7 s (bands at 102 k-points) to 15 s (bands at 187 k-points) on 16 vCPUs (AMD EPYC), summing to 56 s.", "BoltzTraP2, band interpolation and Boltzmann transport (12 atoms, 4 bands, 542 irreducible k-points): 8 s on 4 vCPUs (AMD EPYC).", "Together these used 15 vCPU-minutes."]}}